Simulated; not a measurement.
{"material": "amorphous Ge₂₈As₁₈Si₁₁Se₄₃", "family": "chalcogenide glasses", "design": {"Ge": 28, "As": 18, "Sb": 0, "Si": 11, "Ga": 0, "chalcogens": {"Se": 100}}, "nominal_atomic_percent": {"Ge": 28, "As": 18, "Si": 11, "Se": 43.0}, "method": "One small cell of this glass, which a learned potential quenched from the melt. r²SCAN-D3 in the DFT code relaxed the atoms without spin, in a cell whose volume the potential had set, and HSE06 was run on the result. A gap lies between a cell's highest filled and lowest empty levels at Γ. The gap without tail states leaves about four orbitals per hundred atoms out of each band. The formation energy is from the elements' crystals, with no correction. The quench is many orders of magnitude faster than any real melt's, and the glass has no hydrogen or pores, so a deposited film may be denser or lighter. This composition may crystallise or unmix when it is really melted. In tests r²SCAN-D3 lowered the potential's resting cells by 20 to 75 meV/atom, so the potential's structures are approximate.", "check_against_measurements": "None of these values has been checked against measurements.", "atoms_in_the_cell": {"As": 14, "Ge": 22, "Se": 33, "Si": 8}, "shows_crystalline_order": false, "formation_energy_ev_per_atom": -0.142, "r2scan_gap_ev": 1.148, "r2scan_gap_without_tail_states_ev": 1.618, "hse06_gap_ev": 1.502, "hse06_gap_without_tail_states_ev": 2.036, "relaxation": {"converged": true, "steps": 22, "energy_change_ev": -2.19, "largest_force_left_ev_per_angstrom": 0.019}, "structure_from_the_learned_potential": {"cubic_cell_side_angstrom": 12.911, "positions_angstrom": {"As": [[10.916, 9.851, 5.926], [4.685, 5.421, 11.057], [4.16, 5.573, 1.893], [10.496, 0.466, 8.168], [12.767, 10.718, 9.452], [3.488, 4.718, 7.265], [3.733, 3.22, 11.609], [10.326, 7.033, 3.274], [5.62, 6.494, 0.182], [0.436, 8.486, 8.627], [11.191, 12.873, 12.194], [1.428, 4.002, 12.054], [9.762, 9.816, 9.866], [2.914, 8.515, 8.78]], "Ge": [[6.559, 5.155, 9.286], [0.682, 0.693, 12.766], [8.055, 4.842, 0.732], [11.613, 12.199, 6.293], [3.098, 6.124, 9.3], [4.698, 8.909, 0.415], [7.828, 9.254, 1.528], [9.116, 7.152, 1.163], [3.432, 8.254, 6.375], [2.152, 11.47, 10.139], [3.913, 2.232, 5.934], [6.974, 0.247, 0.432], [0.841, 4.834, 7.114], [4.383, 3.291, 1.083], [8.845, 12.066, 9.457], [2.117, 5.854, 0.596], [8.127, 8.278, 11.042], [10.677, 9.452, 3.494], [10.051, 5.43, 6.198], [11.983, 10.523, 11.809], [8.169, 0.904, 11.139], [9.074, 8.562, 7.76]], "Se": [[10.499, 6.562, 8.204], [6.991, 11.792, 7.946], [8.543, 6.672, 4.832], [1.065, 11.702, 6.474], [1.683, 7.988, 12.532], [6.845, 10.057, 12.372], [10.987, 7.303, 12.544], [4.794, 10.19, 6.021], [5.924, 12.553, 3.395], [1.214, 0.983, 10.206], [12.602, 9.802, 2.125], [6.37, 2.008, 9.95], [0.425, 5.998, 2.254], [5.771, 8.727, 2.843], [1.461, 8.156, 5.033], [2.954, 1.92, 2.481], [4.587, 12.83, 12.802], [11.978, 4.7, 4.872], [1.473, 11.225, 12.556], [9.372, 3.23, 6.686], [4.592, 6.238, 5.795], [0.978, 5.266, 9.972], [8.373, 4.903, 11.129], [11.335, 0.87, 4.516], [10.033, 3.332, 0.843], [6.67, 7.752, 9.121], [6.342, 2.275, 6.266], [9.033, 10.943, 2.684], [3.675, 0.7, 7.864], [2.802, 11.083, 2.791], [6.648, 2.665, 1.454], [11.356, 3.169, 10.305], [0.349, 2.421, 7.264]], "Si": [[12.76, 7.796, 0.996], [5.911, 0.909, 8.014], [11.465, 2.694, 5.896], [4.049, 12.864, 2.102], [11.788, 0.91, 10.111], [9.501, 2.915, 11.596], [4.798, 10.603, 3.786], [0.326, 9.515, 6.453]]}}, "structure_relaxed_by_dft": {"cubic_cell_side_angstrom": 12.911, "positions_angstrom": {"As": [[10.98, 9.789, 6.039], [4.784, 5.358, 11.061], [4.052, 5.541, 1.958], [10.707, 0.479, 8.109], [0.128, 10.66, 9.35], [3.277, 4.657, 7.492], [3.689, 3.198, 11.594], [10.306, 7.036, 3.307], [5.508, 6.495, 0.245], [0.514, 8.408, 8.546], [10.986, 12.58, 12.046], [1.421, 4.012, 12.122], [9.374, 9.941, 9.672], [2.976, 8.486, 8.812]], "Ge": [[6.752, 5.091, 9.37], [0.464, 0.57, 12.759], [8.073, 4.65, 0.925], [11.733, 12.128, 6.283], [3.08, 6.124, 9.461], [4.788, 9.074, 0.48], [7.988, 9.21, 1.665], [9.255, 7.117, 0.997], [3.479, 8.062, 6.429], [2.292, 11.525, 10.387], [3.775, 2.448, 5.957], [7.233, 0.132, 0.463], [0.635, 4.937, 7.331], [4.329, 3.254, 1.07], [8.809, 12.288, 9.205], [2.007, 5.933, 0.649], [8.211, 8.268, 11.106], [10.719, 9.429, 3.64], [9.803, 5.347, 6.191], [11.37, 10.38, 11.03], [7.98, 0.87, 11.027], [8.681, 8.52, 7.571]], "Se": [[10.25, 6.692, 8.107], [7.226, 12.127, 7.457], [8.385, 6.585, 4.664], [1.158, 11.595, 6.272], [1.96, 8.193, 12.688], [7.113, 10.083, 12.505], [11.195, 8.23, 12.354], [4.833, 10.02, 6.135], [5.925, 12.558, 3.626], [1.233, 0.961, 10.189], [12.63, 10.109, 2.348], [6.292, 2.067, 9.763], [0.06, 6.282, 2.022], [5.825, 8.665, 2.864], [1.564, 8.009, 4.995], [2.965, 1.778, 2.4], [4.826, 12.693, 12.835], [11.705, 4.656, 4.841], [1.605, 11.336, 12.746], [9.441, 3.133, 7.012], [4.633, 6.022, 6.083], [0.901, 5.363, 10.179], [8.455, 4.863, 11.294], [11.296, 0.846, 4.559], [9.938, 2.966, 0.87], [6.612, 7.715, 9.325], [6.242, 2.701, 6.056], [8.975, 10.911, 2.981], [3.832, 0.557, 7.495], [2.96, 10.959, 2.836], [6.6, 2.631, 1.387], [11.331, 2.993, 10.354], [0.474, 2.488, 7.131]], "Si": [[12.909, 8.312, 0.983], [6.004, 1.143, 7.687], [11.427, 2.654, 5.975], [4.185, 12.766, 2.09], [11.851, 0.761, 10.139], [9.434, 2.745, 11.572], [4.896, 10.554, 3.931], [0.413, 9.414, 6.385]]}}, "run_times": ["a learned potential's quench at 0.5 K/ps in LAMMPS, 4 melts to a run, 4 runs (400 atoms): 9,217 to 9,330 s each on 4 vCPUs (AMD EPYC).", "a learned potential's quench of 6 small cells in LAMMPS (79 atoms): 295 s on 4 vCPUs (AMD EPYC).", "r²SCAN-D3 relaxation, 6 runs (77 to 79 atoms): 155 to 299 s each on 16 vCPUs (AMD EPYC, Intel Xeon).", "r²SCAN-D3 single point, 6 runs (77 to 79 atoms): 8 to 15 s each on 16 vCPUs (AMD EPYC, Intel Xeon).", "HSE06 single point, 6 runs (77 to 79 atoms): 23 to 45 s each on 16 vCPUs (AMD EPYC, Intel Xeon)."]}